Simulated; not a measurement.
{"material": "amorphous Sb₂₄Ge₁₆Se₆₀", "family": "chalcogenide glasses", "design": {"Ge": 16, "As": 0, "Sb": 24, "Si": 0, "Ga": 0, "chalcogens": {"Se": 100}}, "nominal_atomic_percent": {"Sb": 24, "Ge": 16, "Se": 60.0}, "method": "One small cell of this glass, which a learned potential quenched from the melt. r²SCAN-D3 in the DFT code relaxed the atoms without spin, in a cell whose volume the potential had set, and HSE06 was run on the result. A gap lies between a cell's highest filled and lowest empty levels at Γ. The gap without tail states leaves about four orbitals per hundred atoms out of each band. The formation energy is from the elements' crystals, with no correction. The quench is many orders of magnitude faster than any real melt's, and the glass has no hydrogen or pores, so a deposited film may be denser or lighter. This composition may crystallise or unmix when it is really melted. In tests r²SCAN-D3 lowered the potential's resting cells by 20 to 75 meV/atom, so the potential's structures are approximate.", "check_against_measurements": "None of these values has been checked against measurements.", "atoms_in_the_cell": {"Ge": 13, "Sb": 20, "Se": 49}, "shows_crystalline_order": false, "formation_energy_ev_per_atom": -0.191, "r2scan_gap_ev": 1.287, "r2scan_gap_without_tail_states_ev": 1.692, "hse06_gap_ev": 1.661, "hse06_gap_without_tail_states_ev": 2.114, "relaxation": {"converged": true, "steps": 33, "energy_change_ev": -2.378, "largest_force_left_ev_per_angstrom": 0.049}, "structure_from_the_learned_potential": {"cubic_cell_side_angstrom": 13.626, "positions_angstrom": {"Ge": [[1.038, 0.302, 6.763], [9.474, 8.549, 10.823], [9.336, 12.109, 5.045], [2.626, 4.811, 11.243], [6.836, 5.271, 5.937], [4.154, 5.361, 3.446], [2.555, 11.096, 5.037], [4.229, 8.695, 3.904], [13.31, 3.137, 6.202], [9.882, 2.554, 5.312], [12.305, 5.001, 3.553], [12.34, 1.338, 12.18], [9.56, 12.174, 12.16]], "Sb": [[8.78, 2.066, 12.52], [10.536, 7.549, 0.717], [6.497, 0.374, 6.25], [5.371, 13.387, 0.26], [5.321, 11.011, 10.865], [1.386, 10.546, 8.866], [11.365, 2.542, 2.979], [8.592, 11.19, 8.453], [0.587, 9.616, 1.243], [4.568, 1.815, 3.156], [6.717, 8.034, 3.009], [7.884, 2.96, 8.882], [10.59, 8.638, 3.46], [13.506, 11.231, 4.527], [4.969, 1.356, 11.381], [12.052, 4.597, 13.319], [5.126, 7.029, 11.156], [8.539, 13.342, 2.012], [1.767, 12.883, 12.102], [13.364, 7.45, 10.764]], "Se": [[3.209, 13.137, 6.106], [3.1, 6.593, 12.748], [2.689, 7.16, 2.98], [7.376, 7.55, 5.451], [13.281, 6.022, 1.612], [10.717, 10.636, 10.659], [7.637, 5.435, 8.145], [7.725, 3.438, 4.684], [2.967, 2.694, 12.325], [10.488, 6.267, 4.475], [9.285, 0.416, 6.569], [3.226, 0.247, 1.592], [13.48, 2.501, 0.306], [6.316, 2.193, 1.278], [9.945, 3.955, 1.195], [4.285, 10.856, 13.202], [0.37, 4.88, 10.46], [8.38, 8.216, 12.91], [3.691, 10.809, 2.952], [4.168, 5.222, 9.512], [13.285, 8.716, 3.694], [6.184, 11.739, 7.503], [5.581, 2.058, 8.103], [0.172, 0.591, 10.537], [4.075, 9.006, 9.783], [7.266, 11.945, 3.832], [7.123, 3.696, 11.331], [11.126, 3.572, 7.09], [10.83, 2.779, 11.002], [7.865, 8.744, 9.103], [0.457, 5.096, 5.149], [9.924, 10.265, 6.353], [8.267, 11.33, 0.35], [4.446, 5.05, 5.805], [10.871, 6.674, 10.389], [8.22, 0.003, 10.852], [6.162, 5.641, 2.191], [0.086, 8.327, 8.347], [13.234, 12.258, 7.722], [13.439, 1.158, 4.817], [0.306, 12.022, 2.082], [3.548, 12.975, 10.099], [11.317, 13.225, 13.409], [2.885, 3.633, 2.484], [3.48, 9.186, 6.131], [0.68, 10.636, 11.397], [1.255, 2.412, 7.844], [10.75, 12.471, 3.203], [11.9, 9.602, 0.031]]}}, "structure_relaxed_by_dft": {"cubic_cell_side_angstrom": 13.626, "positions_angstrom": {"Ge": [[1.152, 13.606, 6.326], [9.646, 8.646, 10.766], [9.296, 12.133, 5.024], [2.348, 4.616, 11.316], [6.836, 5.614, 6.263], [4.198, 5.332, 3.671], [2.764, 11.134, 4.937], [4.281, 8.645, 3.88], [13.231, 3.038, 6.088], [9.815, 2.772, 5.402], [12.199, 4.989, 3.471], [12.216, 1.227, 12.247], [9.436, 12.082, 12.255]], "Sb": [[8.763, 2.396, 12.858], [10.927, 7.559, 0.531], [6.411, 0.457, 6.409], [5.374, 13.172, 0.094], [5.226, 11.1, 10.557], [1.768, 10.239, 8.724], [11.084, 2.542, 2.988], [8.748, 11.45, 8.524], [0.647, 9.565, 1.56], [5.049, 1.896, 2.659], [6.811, 8.012, 3.241], [7.981, 3.139, 8.938], [10.548, 8.642, 3.255], [0.068, 11.639, 4.63], [4.907, 1.79, 11.876], [11.896, 4.666, 13.15], [4.812, 6.915, 11.558], [8.387, 13.081, 1.925], [1.666, 12.708, 11.791], [13.411, 7.302, 10.532]], "Se": [[3.507, 13.229, 5.849], [2.576, 6.442, 12.829], [2.743, 7.066, 3.035], [7.638, 7.743, 5.676], [13.344, 5.807, 1.576], [10.845, 10.717, 10.831], [7.394, 5.647, 8.529], [7.534, 3.526, 5.277], [2.477, 2.503, 12.424], [10.35, 6.261, 4.255], [9.212, 0.506, 6.499], [3.408, 0.231, 1.639], [13.162, 2.487, 0.41], [5.942, 2.986, 0.402], [9.614, 4.417, 0.809], [4.317, 10.914, 12.994], [0.22, 4.691, 10.249], [8.64, 8.074, 12.809], [3.773, 10.695, 2.821], [4.175, 5.049, 9.871], [13.103, 8.779, 3.849], [6.378, 11.652, 7.353], [5.799, 1.765, 8.576], [13.409, 0.33, 10.458], [4.204, 8.753, 9.803], [7.172, 11.863, 3.944], [7.535, 4.066, 11.305], [11.138, 3.514, 7.224], [10.776, 2.718, 11.122], [7.847, 9.125, 9.305], [0.324, 5.048, 5.107], [10.073, 10.429, 6.382], [8.407, 10.931, 0.461], [4.491, 5.433, 6.038], [10.903, 6.842, 9.871], [7.936, 13.406, 11.063], [6.227, 5.642, 2.452], [0.514, 8.016, 8.183], [13.611, 11.911, 7.725], [12.898, 1.388, 4.434], [0.506, 12.096, 2.003], [3.393, 12.965, 9.855], [11.055, 13.258, 13.563], [3.013, 3.406, 3.076], [3.705, 9.262, 6.104], [0.893, 10.308, 11.166], [1.236, 2.1, 7.505], [10.667, 12.508, 3.178], [12.244, 9.695, 13.607]]}}, "run_times": ["a learned potential's quench at 0.5 K/ps in LAMMPS, 4 melts to a run, 4 runs (400 atoms): 6,350 to 7,367 s each on 4 vCPUs (AMD EPYC).", "a learned potential's quench of 6 small cells in LAMMPS (82 atoms): 264 s on 4 vCPUs (AMD EPYC).", "r²SCAN-D3 relaxation, 6 runs (78 to 83 atoms): 270 to 661 s each on 16 vCPUs (AMD EPYC).", "r²SCAN-D3 single point, 6 runs (78 to 83 atoms): 14 to 33 s each on 16 vCPUs (AMD EPYC, Intel Xeon).", "HSE06 single point, 6 runs (78 to 83 atoms): 27 to 56 s each on 16 vCPUs (AMD EPYC, Intel Xeon)."]}